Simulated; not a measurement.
{"series": "Adsorption of OHx on bare β-Ga₂O₃(010)", "what_changes": "the number of H", "about": "These values are gathered from the members' own records, and the series may have further members that aren't given here. A pair of members is compared in the methods that have both. The methods disagree on it if two put it in opposite orders, each by more than any stated margin, and it's otherwise too close to tell if one is within that margin. Signs are counted likewise. A percentage is null where the mean size is within the margin. Agreement between methods doesn't show that they're right.", "quantities": [{"quantity": "adsorption energy, in eV", "methods_and_checks": ["Plane-wave PAW DFT, with one adsorbate in a periodic slab's cell. A learned potential proposed the poses, r²SCAN+rVV10 relaxed the best, and the other functionals took its lowest structure, which they relaxed again on metals and left as it was elsewhere, so another form may be lower in them. Each value is for the lowest structure found in which the adsorbate stays whole, counted from the clean slab and the free adsorbate, and is negative for binding. A member that reacted in every start, or in effect in its lowest structure, is missing. Reactions weren't searched for and no barrier was calculated, so a member with no remark on a lower product may be only metastable too. Members can also differ in their cell, as each one's coverage shows, and unlike surfaces in their slab's thickness and in how fully they're ended."], "members": [{"member": "O", "note": "0.7 per nm²; O bonded to the surface's Ga at 1.93 Å; counted from a metastable form of the clean slab; on a denser k-mesh than usual; this state may have a partly filled band, so its energy may depend more than usual on the coverage; its class is unchecked against measurements; its own record has a doubt", "r²SCAN+rVV10": -2.89, "rev-vdW-DF2": -3.11, "RPBE-D3": -2.83}, {"member": "OH", "note": "0.7 per nm²; O bonded to the surface's Ga at 1.93 Å; counted from a metastable form of the clean slab; on a denser k-mesh than usual; this state may have a partly filled band, so its energy may depend more than usual on the coverage; its class is unchecked against measurements; its own record has a doubt", "r²SCAN+rVV10": -3.3, "rev-vdW-DF2": -3.41, "RPBE-D3": -3.13}, {"member": "H2O", "note": "0.7 per nm²; O bonded to the surface's Ga at 1.94 Å, hydrogen-bonded; counted from a metastable form of the clean slab", "r²SCAN+rVV10": -1.75, "rev-vdW-DF2": -1.53, "RPBE-D3": -1.33, "HSE06-D3": -1.65, "ωB97M-V": -1.65}], "agreement": {"margin": 0.05, "all methods": {"on_each_member's_sign": {"agree": 3, "disagree": 0}, "on_each_pair's_order": {"agree": 3, "disagree": 0}}, "rev-vdW-DF2 against r²SCAN+rVV10": {"on_each_member's_sign": {"agree": 3, "disagree": 0}, "on_each_pair's_order": {"agree": 3, "disagree": 0}, "mean_difference": -0.0367, "mean_absolute_difference_as_percent_of_the_mean_size": 6.9, "mean_absolute_difference_in_changes_between_members_as_percent_of_their_mean_size": 28.4}, "RPBE-D3 against r²SCAN+rVV10": {"on_each_member's_sign": {"agree": 3, "disagree": 0}, "on_each_pair's_order": {"agree": 3, "disagree": 0}, "mean_difference": 0.217, "mean_absolute_difference_as_percent_of_the_mean_size": 8.2, "mean_absolute_difference_in_changes_between_members_as_percent_of_their_mean_size": 23.2}}}]}